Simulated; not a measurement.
{"formula": "Ti3Ni7P4", "space_group": "C2/m", "property": "plasma frequency and Fermi velocity", "method": {"name": "r²SCAN", "program": "The DFT code and BoltzTraP2 26.3.1", "known_error": "In our tests on 28 metals, its plasma frequencies missed the measured ones by 13% in the median and were mostly too high, most of all in the magnets Fe and FeSn, at 1.7 and 2.6 times the measured."}, "notes": ["BoltzTraP2 interpolated the bands from 952 irreducible k-points. The sums over the Fermi surface are at 300 K, without spin–orbit coupling. The plasma frequency is Drude's, unscreened. All electrons are taken to have one mean free path λ, which isn't calculated. Correlations that make electrons heavier are left out."], "values": {"plasma_frequency_eV": 2.07, "rms_fermi_velocity_1e5_m_per_s": 1.92, "resistivity_times_mean_free_path_1e-16_ohm_m2": 24.0, "lowest_plasma_frequency_eV": 1.75, "highest_plasma_frequency_eV": 2.33, "resistivity_times_mean_free_path_along_best_axis_1e-16_ohm_m2": 19.1, "resistivity_times_mean_free_path_along_worst_axis_1e-16_ohm_m2": 31.3}, "structure": {"cell": {"a": 13.511, "b": 3.561, "c": 8.341, "beta": 124.83}, "sites": [["Ti", "2a", 0, 0, 0], ["Ti", "4i", 0.3197, 0, 0.3225], ["Ni", "2c", 0, 0, 0.5], ["Ni", "4i", 0.1692, 0, 0.4305], ["Ni", "4i", 0.3106, 0, 0.9792], ["Ni", "4i", 0.4875, 0, 0.7041], ["P", "4i", 0.1082, 0, 0.8227], ["P", "4i", 0.3397, 0, 0.7453]], "relaxed_in": "r²SCAN", "starting_structure": "a guess, made by putting other elements into another crystal's structure, and relaxing or resizing it with learned potentials"}, "ground_state": {"method": "r²SCAN", "program": "dft", "energy_above_hull_meV_per_atom": 0, "magnetic_order": "none"}, "notes_on_the_results": {"notes": ["The plasma frequency is 2.33 eV at 9° from c, 2.08 along b and 1.75 at 9° from the normal to the bc plane, with a root mean square of 2.07. On their own k-mesh, these sums have 0.52 states per eV and atom at the Fermi level.", "The resistivity times λ is 19.1 × 10⁻¹⁶ Ω m² at 5° from c, 24.5 along b and 31.3 at 5° from the normal to the bc plane, with a harmonic mean of 24.0."]}, "run_times": {"this_property": ["r²SCAN single point with band energies, 5 runs (14 atoms, 288 k-points): from 14 s (bands at 119 k-points) to 36 s (bands at 952 k-points) on 16 vCPUs (AMD EPYC), summing to 1.9 min.", "BoltzTraP2, band interpolation and Boltzmann transport, 3 runs (14 atoms, 7 bands): from 4 s (119 irreducible k-points) to 7 s (952 irreducible k-points) on 4 vCPUs (AMD EPYC), summing to 15 s.", "Together these used 31 vCPU-minutes."]}}